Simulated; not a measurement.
{"material": "Cmc2₁ Bi₂SiO₅(110) on Pnnm PtO₂(010)", "family": "junctions of semiconductors and insulators", "design": {"substrate": "PtO2", "film": "Bi2SiO5", "fit": 1}, "method": "One abrupt interface between two stoichiometric slabs in vacuum, at 0 K, with the film strained to the substrate. Indices are on the axes of each space group's standard setting. Each crystal was relaxed beforehand in r²SCAN+rVV10 in VASP. The learned potential PET-MAD ranked its faces and endings, and with D3 chose the arrangement, and but for magnetic metals and some other magnets set the film's thinning and inner displacements and each slab's far face, which DFT holds as they are. r²SCAN+rVV10 in our DFT code (PAW, 480 eV, dipole correction) relaxed up to 6 Å on each side of the interface, and the same atoms of each slab alone, for up to three pairs of endings. The values are those of the pair with the highest work of separation less the cost of its two cuts, which is the potential's less what the bare slabs gain in DFT. Band edges are those of the unstrained bulk crystals in HSE06, plus any spin–orbit shift, lined up by the atoms' potentials in each slab's middle, and followed to the interface along any field there. The spin–orbit shifts of PtO₂ and Bi₂SiO₅ are HSE06's own, on that build. They're how far the whole zone's edges move, against the mean potential, when the coupling is turned on.", "check_against_measurements": {"summary": "The valence offsets were compared with published measurements on 103 pairs, whatever face was measured, and the conduction offsets on 40, many of them derived from measured gaps. They were 0.91 and 0.93 eV off (root mean square). Half of the valence offsets were within 0.38 eV, but 19 missed by over 1 eV, and the worst by 3.9 eV. Sorted afterwards, those with a face that is said to be made neutral by a partly filled plane, or with a warning of a field, did no better than predicting no change, and those with a gap of over 6 eV were about 1.2 eV off. The work and the dipole are unchecked. About a fifth of the library was added after this comparison: most of its magnets, ordered alloys and semimetals, every crystal of over 24 atoms, and those with Pr, Nd or a noble gas.", "properties": {"valence offset": {"bar": "missed, with a mean error in a change of 0.92 eV, against a bar of 0.35 and 1.76 for predicting no change", "least_change_taken_as_resolved": "0.95 eV"}, "conduction offset": {"bar": "missed, with a mean error in a change of 0.70 eV, against a bar of 0.35 and 1.42 for predicting no change", "least_change_taken_as_resolved": "0.95 eV"}}}, "known_limit": "Our DFT code often warns that a k-mesh, which is shifted off Γ, lacks the crystal's symmetry. For 107 bulk crystals with that warning, the HSE06 gaps were within 0.1 eV of VASP's. Its effect on the slabs is untested.", "warnings": ["Nothing tests how far the two crystals would react in time, or whether this interface could be grown. Other faces, endings or oxygen contents can give very different values."], "caution": "Some of these results are doubtful; see the notes after them.", "substrate": {"formula": "PtO2", "space_group": "Pnnm", "lattice_lengths_A": [4.501, 4.525, 3.154], "face": "(010)", "cells_in_the_ending": 1, "outer_planes_before_relaxing": "O, Pt at 1.1 Å, O₂ at 2.2 Å (the cut goes through a plane of O₂, and leaves it partly filled, with O)", "on_the_relaxed_bare_face": "each element's outermost atom lies at a depth of 0.0 Å for O and 1.1 Å for Pt", "hse06_gap_eV": 2.06, "r2scan_rvv10_gap_without_spin_orbit_coupling_eV": 0.87, "spin_orbit_coupling_included": true, "bare_ionisation_energy_eV": 8.4, "bare_electron_affinity_eV": 6.34}, "film": {"formula": "Bi2SiO5", "space_group": "Cmc2_1", "lattice_lengths_A": [15.134, 5.467, 5.31], "face": "(110)", "cells_in_the_ending": 1, "outer_planes_before_relaxing": "BiO, O₃ at 1.0 Å, Si at 1.4 Å, Bi at 1.7 Å", "on_the_relaxed_bare_face": "each element's outermost atom lies at a depth of 0.0 Å for Bi, 0.5 Å for O and 1.8 Å for Si", "note": "The lattice lengths are the unstrained crystal's, and the bare levels the strained film's.", "hse06_gap_eV": 3.65, "r2scan_rvv10_gap_without_spin_orbit_coupling_eV": 3.26, "spin_orbit_coupling_included": true, "bare_ionisation_energy_eV": 6.04, "bare_electron_affinity_eV": 2.39}, "fit": "1 cell of Bi₂SiO₅(110) on 3 of PtO₂(010), with [001] along [101], in 42.6 Å² and 154 atoms; the film is strained by +3.5% and −3.7% in the plane and +0.7% along its normal", "values": {"valence_offset_eV": -0.03, "conduction_offset_eV": 1.56, "work_of_separation_J_per_m2": 1.03, "shortest_distance_across_A": 2.0, "interface_dipole_eV": -2.4, "alignment": "between types I and II, as the two valence edges are nearly level"}, "standard_errors": {}, "definitions": {"valence_offset_eV": "The film's valence edge less the substrate's.", "conduction_offset_eV": "The film's conduction edge less the substrate's.", "work_of_separation_J_per_m2": "The energy to part the interface into two relaxed slabs, with the film still strained.", "shortest_distance_across_A": "The shortest distance between an atom of the substrate and one of the film.", "interface_dipole_eV": "How far joining raises the film's levels against the substrate's, from where a common vacuum level puts them."}, "search": ["the learned potential PET-MAD, with D3's dispersion, relaxed 32 placings, and has a work of separation of 0.93 J/m² for this one", "PtO₂ ends, before relaxing and in one cell of its face, in O, Pt at 1.1 Å, O₂ at 2.2 Å (the cut goes through a plane of O₂, and leaves it partly filled, with O)", "Bi₂SiO₅ ends, before relaxing and in one cell of its face, in BiO, O₃ at 1.0 Å, Si at 1.4 Å, Bi at 1.7 Å"], "other_endings": [], "bonding": "shortest distance across 2.00 Å (O–Pt, the film's atom first); contacts within 1.17 times their covalent radii and 0.7 Å of both atoms' shortest: O–Pt 2.3 per nm² at 2.00 Å, Bi–Pt 2.3 per nm² at 2.74 Å", "structure": {"cell_A": [[3.154, 4.501, 0.0], [-6.309, 4.501, 0.0], [0.0, 0.0, 57.6]], "symbols": "O Pt O O Pt O O Pt O O Pt O O Pt O O Pt O O Pt O O Pt O O Pt O O Pt O O Pt O O Pt O O Pt O O Pt O O Pt O O Pt O O Pt O O Pt O O Pt O O Pt O O Pt O O Pt O O Pt O O Pt O O Pt O O Pt O O Pt O O Pt O O Pt O O Pt O Bi O O O O Si Bi O O Bi Si O O O O Bi Bi O O O O Si Bi O O Bi Si O O O O Bi Bi O O O O Si Bi O O Bi Si O O O O Bi Bi O O O O Si Bi O O Bi Si O O O O Bi", "substrate_atoms": 90, "positions_from_the_learned_potential_A": [[-3.16, 7.17, 7.07], [-1.58, 6.72, 8.16], [-3.16, 6.11, 9.24], [-4.73, 3.91, 9.21], [-3.16, 4.5, 10.37], [-1.58, 5.13, 11.46], [-3.15, 7.39, 11.54], [-1.58, 6.75, 12.62], [-3.15, 6.12, 13.7], [-4.73, 3.87, 13.8], [-3.15, 4.5, 14.88], [-1.58, 5.13, 15.97], [-3.15, 7.38, 16.06], [-1.58, 6.75, 17.14], [-3.15, 6.12, 18.23], [-4.73, 3.87, 18.32], [-3.15, 4.5, 19.41], [-1.58, 5.13, 20.49], [-3.15, 7.38, 20.58], [-1.58, 6.75, 21.67], [-3.15, 6.12, 22.75], [-4.73, 3.87, 22.85], [-3.16, 4.51, 23.93], [-1.58, 5.15, 24.99], [-3.14, 7.4, 25.09], [-1.58, 6.75, 26.18], [-3.15, 6.08, 27.25], [-4.74, 3.82, 27.39], [-3.17, 4.45, 28.48], [-1.52, 5.09, 29.44], [-0.0, 2.66, 7.07], [-4.73, 6.72, 8.16], [-0.0, 1.61, 9.24], [1.58, 3.91, 9.21], [-0.0, 0.0, 10.37], [-4.73, 5.13, 11.46], [-0.0, 2.89, 11.54], [1.58, 2.25, 12.62], [0.0, 1.62, 13.7], [1.58, 3.87, 13.8], [0.0, 0.0, 14.88], [-4.73, 5.13, 15.97], [-0.0, 2.88, 16.06], [1.58, 2.25, 17.14], [0.0, 1.62, 18.23], [1.58, 3.87, 18.32], [0.0, 0.0, 19.41], [-4.73, 5.13, 20.49], [-0.0, 2.88, 20.58], [1.58, 2.25, 21.67], [0.0, 1.62, 22.75], [1.58, 3.87, 22.85], [0.0, 0.0, 23.92], [-4.74, 5.14, 25.0], [0.01, 2.91, 25.08], [1.58, 2.26, 26.16], [-0.0, 1.72, 27.24], [1.6, 3.82, 27.34], [-3.16, 8.97, 28.43], [-4.73, 5.27, 29.37], [-3.16, 2.66, 7.07], [-1.58, 2.21, 8.16], [-0.0, 6.11, 9.24], [-1.58, 3.91, 9.21], [-0.0, 4.5, 10.37], [1.58, 5.13, 11.46], [-3.15, 2.89, 11.54], [-1.58, 2.25, 12.62], [-0.0, 6.12, 13.7], [-1.58, 3.87, 13.8], [0.0, 4.5, 14.88], [1.58, 5.13, 15.97], [-3.15, 2.88, 16.06], [-1.58, 2.25, 17.14], [-0.0, 6.12, 18.23], [-1.58, 3.87, 18.32], [0.0, 4.5, 19.41], [1.58, 5.13, 20.49], [-3.15, 2.88, 20.58], [-1.58, 2.25, 21.67], [-0.0, 6.12, 22.75], [-1.58, 3.87, 22.85], [0.0, 4.52, 23.92], [1.58, 5.16, 24.99], [-3.17, 2.9, 25.09], [-1.57, 2.27, 26.15], [0.01, 6.14, 27.3], [-1.61, 3.83, 27.34], [-0.01, 4.48, 28.34], [1.5, 5.02, 29.45], [0.74, 1.64, 50.53], [0.67, 3.73, 50.03], [-3.6, 6.11, 50.03], [-5.61, 4.76, 48.96], [-1.31, 5.31, 48.93], [0.02, 4.48, 48.76], [-3.35, 4.39, 48.76], [1.13, 5.56, 48.13], [-0.26, 3.19, 47.72], [-3.54, 7.85, 47.41], [-1.12, 1.96, 47.05], [-0.16, 0.87, 46.38], [-3.32, 5.53, 46.95], [-1.58, 7.72, 46.71], [-2.11, 2.6, 45.96], [-0.92, 5.76, 45.77], [-4.48, 4.9, 45.2], [-4.03, 7.42, 45.06], [-2.44, 4.95, 44.26], [-0.83, 7.16, 44.14], [0.18, 4.38, 44.08], [1.54, 3.57, 43.8], [-1.85, 3.04, 43.5], [2.58, 4.6, 43.02], [1.06, 2.3, 42.8], [-2.08, 6.53, 42.33], [0.47, 0.95, 42.02], [-4.6, 4.47, 41.77], [-1.68, 4.42, 41.68], [-0.06, 6.65, 41.55], [-0.39, 1.39, 40.74], [0.58, 4.67, 40.57], [-3.05, 3.85, 40.08], [-2.57, 6.38, 39.89], [-0.98, 3.91, 39.09], [0.63, 6.12, 38.96], [1.64, 3.34, 38.91], [-3.32, 7.03, 38.63], [-0.39, 2.0, 38.32], [-2.28, 8.06, 37.84], [-3.79, 5.76, 37.62], [-0.62, 5.49, 37.15], [-4.38, 4.41, 36.85], [-3.14, 3.43, 36.59], [-0.23, 3.39, 36.5], [1.4, 5.61, 36.37], [-5.27, 4.89, 35.62], [2.08, 3.61, 35.43], [-1.51, 2.78, 34.77], [-0.92, 5.21, 34.33], [0.53, 2.87, 33.96], [2.13, 5.07, 33.88], [-3.11, 6.73, 33.88], [-1.86, 5.94, 33.27], [-5.15, 5.46, 33.13], [-1.04, 7.04, 32.28], [-2.6, 4.82, 32.18], [1.03, 4.55, 32.04], [-2.83, 3.27, 31.56], [-1.59, 2.39, 32.0], [1.46, 2.41, 31.45], [3.1, 4.44, 31.5], [-3.31, 3.18, 30.0], [-3.0, 7.11, 30.46]], "relaxed_positions_A": [[-3.16, 7.17, 7.07], [-1.58, 6.72, 8.16], [-3.16, 6.11, 9.24], [-4.73, 3.91, 9.21], [-3.16, 4.5, 10.37], [-1.58, 5.13, 11.46], [-3.15, 7.39, 11.54], [-1.58, 6.75, 12.62], [-3.15, 6.12, 13.7], [-4.73, 3.87, 13.8], [-3.15, 4.5, 14.88], [-1.58, 5.13, 15.97], [-3.15, 7.38, 16.06], [-1.58, 6.75, 17.14], [-3.15, 6.12, 18.23], [-4.73, 3.87, 18.32], [-3.15, 4.5, 19.41], [-1.58, 5.13, 20.49], [-3.15, 7.38, 20.58], [-1.58, 6.75, 21.67], [-3.15, 6.12, 22.75], [-4.73, 3.87, 22.85], [-3.16, 4.5, 23.92], [-1.58, 5.14, 25.0], [-3.16, 7.39, 25.1], [-1.59, 6.77, 26.18], [-3.15, 6.12, 27.26], [-4.74, 3.88, 27.35], [-3.18, 4.48, 28.46], [-1.58, 5.11, 29.5], [-0.0, 2.66, 7.07], [-4.73, 6.72, 8.16], [-0.0, 1.61, 9.24], [1.58, 3.91, 9.21], [-0.0, 0.0, 10.37], [-4.73, 5.13, 11.46], [-0.0, 2.89, 11.54], [1.58, 2.25, 12.62], [0.0, 1.62, 13.7], [1.58, 3.87, 13.8], [0.0, 0.0, 14.88], [-4.73, 5.13, 15.97], [0.0, 2.88, 16.06], [1.58, 2.25, 17.14], [0.0, 1.62, 18.23], [1.58, 3.87, 18.32], [0.0, 0.0, 19.41], [-4.73, 5.13, 20.49], [0.0, 2.88, 20.58], [1.58, 2.25, 21.67], [0.0, 1.62, 22.75], [1.58, 3.87, 22.85], [-0.0, 0.0, 23.92], [-4.74, 5.15, 25.0], [-0.01, 2.9, 25.1], [1.57, 2.27, 26.18], [-0.02, 1.72, 27.28], [1.57, 3.86, 27.35], [-3.16, 9.01, 28.42], [-4.72, 5.33, 29.34], [-3.16, 2.66, 7.07], [-1.58, 2.21, 8.16], [-0.0, 6.11, 9.24], [-1.58, 3.91, 9.21], [-0.0, 4.5, 10.37], [1.58, 5.13, 11.46], [-3.15, 2.89, 11.54], [-1.58, 2.25, 12.62], [0.0, 6.12, 13.7], [-1.58, 3.87, 13.8], [0.0, 4.5, 14.88], [1.58, 5.13, 15.97], [-3.15, 2.88, 16.06], [-1.58, 2.25, 17.14], [0.0, 6.12, 18.23], [-1.58, 3.87, 18.32], [0.0, 4.5, 19.41], [1.58, 5.13, 20.49], [-3.15, 2.88, 20.58], [-1.58, 2.25, 21.67], [0.0, 6.12, 22.75], [-1.58, 3.87, 22.85], [-0.0, 4.51, 23.92], [1.58, 5.15, 24.99], [-3.17, 2.89, 25.09], [-1.58, 2.28, 26.17], [-0.01, 6.18, 27.28], [-1.61, 3.85, 27.36], [-0.02, 4.54, 28.37], [1.51, 5.01, 29.51], [0.76, 1.56, 50.53], [0.7, 3.65, 50.04], [-3.58, 6.04, 50.04], [-5.58, 4.68, 48.96], [-1.29, 5.23, 48.93], [0.05, 4.4, 48.76], [-3.32, 4.32, 48.76], [1.16, 5.48, 48.14], [-0.23, 3.12, 47.72], [-3.51, 7.78, 47.42], [-1.09, 1.89, 47.05], [-0.13, 0.79, 46.39], [-3.29, 5.45, 46.95], [-1.55, 7.65, 46.72], [-2.08, 2.52, 45.97], [-0.89, 5.69, 45.78], [-4.46, 4.82, 45.21], [-4.0, 7.35, 45.07], [-2.41, 4.88, 44.27], [-0.8, 7.08, 44.14], [0.21, 4.3, 44.09], [1.56, 3.49, 43.81], [-1.82, 2.96, 43.5], [2.6, 4.52, 43.02], [1.09, 2.23, 42.8], [-2.05, 6.45, 42.33], [0.5, 0.87, 42.03], [-4.57, 4.4, 41.78], [-1.66, 4.35, 41.68], [-0.04, 6.57, 41.56], [-0.36, 1.32, 40.75], [0.61, 4.6, 40.58], [-3.03, 3.78, 40.08], [-2.55, 6.31, 39.89], [-0.95, 3.84, 39.09], [0.65, 6.05, 38.97], [1.66, 3.26, 38.91], [-3.29, 6.95, 38.63], [-0.36, 1.92, 38.32], [-2.25, 7.99, 37.85], [-3.77, 5.69, 37.63], [-0.59, 5.41, 37.15], [-4.35, 4.34, 36.85], [-3.12, 3.36, 36.6], [-0.2, 3.31, 36.5], [1.42, 5.53, 36.38], [-5.26, 4.83, 35.64], [2.07, 3.52, 35.48], [-1.49, 2.65, 34.79], [-0.76, 5.15, 34.17], [0.57, 2.75, 33.96], [2.17, 4.97, 33.89], [-3.04, 6.57, 33.96], [-1.84, 5.82, 33.22], [-5.08, 5.34, 33.21], [-1.13, 6.94, 32.15], [-2.6, 4.69, 32.17], [1.08, 4.46, 32.08], [-2.86, 3.18, 31.51], [-1.66, 2.26, 32.0], [1.68, 2.32, 31.54], [3.16, 4.45, 31.49], [-3.34, 3.16, 29.95], [-2.92, 7.15, 30.42]], "largest_force_eV_per_A": 0.048}, "notes_on_the_results": {"warnings": ["Alone, the slab of PtO₂ has states deep in its gap, as a face that isn't fully reconstructed does. Its bare levels, the dipole and the work may therefore be far from a real surface's, and so may the line-up where the crystals hardly bond.", "Alone, the slab of Bi₂SiO₅ carries a field, by which its bare levels were moved 0.12 eV.", "The joined cell has next to no gap in r²SCAN, so the offsets depend on how the states there are filled.", "The comparison with measurements had no search of the whole zone, and took every spin–orbit shift from r²SCAN, so it doesn't test how the edges of PtO₂ and Bi₂SiO₅ are found here."]}, "run_times": ["structure search with the learned potential PET-MAD and D3 (154 atoms): 553 s on 16 vCPUs (AMD EPYC).", "r²SCAN+rVV10 potentials and edges of a bulk crystal in our DFT code, 2 runs (6 to 16 atoms): 5 to 6 s each on 16 vCPUs (AMD EPYC).", "HSE06 band edges of a bulk crystal in our DFT code, 2 runs (6 to 16 atoms): 6 to 21 s each on 16 vCPUs (AMD EPYC).", "r²SCAN+rVV10 relaxation of a slab in our DFT code, 3 runs (64 to 154 atoms): 84 to 1,570 s each on 16 vCPUs (Intel Xeon).", "r²SCAN+rVV10 single point of a slab in our DFT code, 3 runs (64 to 154 atoms): 56 to 432 s each on 16 vCPUs (Intel Xeon).", "HSE06 band edges of PtO₂, at listed points and over the zone, in our DFT code (6 atoms): 10 s on 16 vCPUs (Intel Xeon).", "HSE06 band edges of PtO₂ over the zone, without and with spin–orbit coupling, each started from r²SCAN, in our DFT code (6 atoms): 64 s on 16 vCPUs (Intel Xeon).", "HSE06 band edges of Bi₂SiO₅, at listed points and over the zone, in our DFT code (16 atoms): 19 s on 16 vCPUs (AMD EPYC).", "HSE06 band edges of Bi₂SiO₅ over the zone, without and with spin–orbit coupling, each started from r²SCAN, in our DFT code (16 atoms): 125 s on 16 vCPUs (Intel Xeon)."]}